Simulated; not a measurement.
{"property": "how strain changes a point defect's energies", "host": "silicon", "formula": "Si", "defect": "Ag on a site of Si", "symbol": "Ag_Si", "method": "Plane-wave PAW DFT, in a supercell of 256 sites with one k-point away from Γ, Gaussian smearing of 0.01 eV and no symmetry, at 0 K and without vibrations, dispersion or spin–orbit coupling. Each charge starts from its own lowest site, structure and spin, which a search of many sites, rebonded shapes and random moves had found in r²SCAN and HSE06, without strain and with an older build. Other low shapes or spins were tried again here, and any that came lower was taken. HSE06 relaxed the atoms to 0.005 eV/Å without strain, and to 0.01 at each strain of the series. DD-r²SCAN and r²SCAN each moved the atoms again, without strain. Each method has its own lattice and elastic constants, and its cutoff's middle is 390 eV in HSE06, 450 eV in DD-r²SCAN and 450 eV in r²SCAN. DD-r²SCAN is a dielectric-dependent global hybrid on r²SCAN, whose 8.5% of exact exchange is the inverse of r²SCAN's optical permittivity. G₀W₀ gives only the slope of the host's gap, on r²SCAN's orbitals and lattice and among 6×6×6 k-points, and warned that its gap or screening isn't converged. Each relaxed cell was searched for lower electronic states, with an open shell's net spin held. A strained one starts from the unstrained structure and magnetic order, so another form may come lower under strain. Dipoles come from the stress less the perfect supercell's, averaged over the defect's own symmetry. Charged formation energies have Kumagai and Oba's correction, with r²SCAN's static permittivity and its slope in the strain. Their dipoles take the band edge's own slope, in place of the program's estimated offset.", "known_error": "Against measurements, and as a share of their mean size, HSE06 missed the volumes of 12 dopants in Si, Ge, GaAs and diamond by 20% on average, the pressure shifts of 16 levels in Si, Ge, GaAs and InP by 19%, and the traceless dipoles of 6 defects in Si and diamond by 26%, with every clear sign right. Most of those levels' shifts are largely the band's own. No other host was checked, and so no oxide or nitride.", "definitions": "Strain and stress are positive in tension. The conventional cell's a lies along x and its b in the plane of x and y, and tensors are listed as xx, yy, zz, yz, xz and xy. The elastic dipole is minus the formation energy's slope in the strain, with the atoms' chemical potentials fixed. The relaxation volume is that energy's slope in the pressure, where 1 Å³ is 6.24 meV/GPa. It's the crystal's change of volume at a fixed number of sites. An atom's listed neighbours are only its nearest, and may leave out bonds that are over about a tenth longer. A charged defect's values depend on where its electrons go, and have the Fermi level tied to the valence band's top unless they name the conduction band. Where a strain splits either edge, dipoles and slopes take its mean, while the series takes the highest valence state and the lowest conduction one. Under biaxial strain the crystal is a film on the named plane with a free face, and under uniaxial stress a bar along the named direction with free sides, both by linear elasticity. Slopes are for the printed orientation under each equivalent plane or direction. The series takes at each sign the one that lowers the energy most, as if the defect could turn. Each charge is oriented and turned by itself, so the difference of two charges' printed slopes needn't be a level's.", "notes": ["At the charge +1: Another spin lay close in the search, so the spin is uncertain.", "At the charge 0: The search's lowest state in HSE06 had three unpaired electrons. A distorted one with a single unpaired electron was chosen by hand instead, as the likelier real state, so it needn't be HSE06's lowest.", "At the charge -1: Another spin lay close in the search, so the spin is uncertain.", "At a biaxial strain of +1% in HSE06, the charge +1 may have changed its form, as its energy is 18 meV lower than the stresses account for.", "At a biaxial strain of -1% in HSE06, the charge 0 may have changed its form, as an atom moved 0.22 Å and its energy is 37 meV lower than the stresses account for.", "At a biaxial strain of +1% in HSE06, the charge 0 may have changed its form, as an atom moved 0.18 Å and its energy is 21 meV lower than the stresses account for.", "At a uniaxial strain of +1% in HSE06, the charge 0 may have changed its form, as an atom moved 0.18 Å and its energy is 15 meV lower than the stresses account for.", "At a uniaxial strain of -1% in HSE06, the charge -2 may have changed its form, as its energy is 20 meV lower than the stresses account for."], "host_crystal": {"space_group": "Fd-3m", "a_b_c_Å": {"HSE06": [5.439, 5.439, 5.439], "DD-r²SCAN": [5.438, 5.438, 5.438], "r²SCAN": [5.444, 5.444, 5.444]}, "volume_per_atom_Å3": {"HSE06": 20.11, "DD-r²SCAN": 20.1, "r²SCAN": 20.17}, "bulk_modulus_GPa": {"HSE06": 98, "DD-r²SCAN": 99, "r²SCAN": 97}, "elastic_constants_in_HSE06_GPa": {"C11": 169, "C12": 63, "C44": 81}, "band_gap_eV": {"HSE06": 1.14, "DD-r²SCAN": 1.13, "r²SCAN": 0.77}, "gap_under_pressure_meV_per_GPa": {"HSE06": -17.8, "DD-r²SCAN": -17.0, "r²SCAN": -17.7, "G₀W₀": -15.4}, "dipole_to_add_per_unit_charge_for_the_conduction_band_in_HSE06_eV": [-1.7, -1.7, -1.7, 0.0, 0.0, 0.0]}, "states": [{"charge": 1, "net_spin_μB": 2, "structure_in_HSE06": {"point_group_within_0.04_Å": "3m", "in_words": "One Ag has 4 Si at 2.48 to 2.54 Å, and lies on a site of Si, which in the perfect crystal has 4 neighbours at a mean 2.35 Å. The largest moments, in μB, are 0.33 on Ag, 0.25 on Si, 0.25 on Si and 0.25 on Si.", "nearest_atoms_Å": ["Ag 0.00 0.00 0.00", "Si -1.37 -1.55 1.37", "Si 1.55 1.37 1.37", "Si -1.37 1.37 -1.55", "Si 1.47 -1.47 -1.47"]}, "Bader_charges_and_volumes_in_HSE06": "Ag -0.40 e and 24.7 Å³", "elastic_dipole_eV": {"HSE06": [3.5, 3.5, 3.5, -2.8, 2.8, 2.8], "DD-r²SCAN": [3.2, 3.2, 3.2, -2.8, 2.8, 2.8], "r²SCAN": [3.0, 3.0, 3.0, -2.8, 2.8, 2.8]}, "relaxation_volume_Å3": {"HSE06": 5.7, "DD-r²SCAN": 5.2, "r²SCAN": 5.1}, "relaxation_volume_with_the_Fermi_level_at_the_conduction_band_Å3": {"HSE06": 2.9, "DD-r²SCAN": 2.5, "r²SCAN": 2.2}, "slopes_of_the_formation_energy": {"meV_per_%_of_biaxial_strain": {"(0 0 1), (0 1 0), (1 0 0)": {"HSE06": -44, "DD-r²SCAN": -41, "r²SCAN": -39}}, "meV_per_%_of_strain_under_uniaxial_stress": {"[1 1 0], [1 0 1], [0 1 -1]": {"HSE06": -51, "DD-r²SCAN": -49, "r²SCAN": -48}, "[1 -1 0], [1 0 -1], [0 1 1]": {"HSE06": 10, "DD-r²SCAN": 11, "r²SCAN": 11}}}}, {"charge": 0, "net_spin_μB": 1, "structure_in_HSE06": {"point_group_within_0.04_Å": "3m", "in_words": "One Ag has 4 Si at 2.47 to 2.50 Å, and lies on a site of Si, which in the perfect crystal has 4 neighbours at a mean 2.35 Å. The largest moments, in μB, are -0.25 on Si, 0.21 on Si, 0.21 on Si and 0.21 on Si.", "nearest_atoms_Å": ["Ag 0.00 0.00 0.00", "Si 1.43 -1.42 1.43", "Si -1.42 1.43 1.43", "Si 1.43 1.43 -1.42", "Si -1.44 -1.44 -1.44"]}, "Bader_charges_and_volumes_in_HSE06": "Ag -0.43 e and 24.5 Å³", "elastic_dipole_eV": {"HSE06": [3.5, 3.5, 3.5, 0.0, 0.0, 0.0], "DD-r²SCAN": [3.2, 3.2, 3.2, 0.0, 0.0, 0.0], "r²SCAN": [3.0, 3.0, 3.0, 0.0, 0.0, 0.0]}, "relaxation_volume_Å3": {"HSE06": 5.7, "DD-r²SCAN": 5.1, "r²SCAN": 4.9}, "slopes_of_the_formation_energy": {"meV_per_%_of_biaxial_strain": {"(0 0 1), (0 1 0), (1 0 0)": {"HSE06": -43, "DD-r²SCAN": -40, "r²SCAN": -38}}, "meV_per_%_of_strain_under_uniaxial_stress": {"[1 1 0], [1 -1 0], [1 0 -1], [0 1 1], [1 0 1], [0 1 -1]": {"HSE06": -20, "DD-r²SCAN": -19, "r²SCAN": -18}}}}, {"charge": -1, "net_spin_μB": 0, "structure_in_HSE06": {"point_group_within_0.04_Å": "-42m", "in_words": "One Ag has 4 Si at 2.42 Å, and lies on a site of Si, which in the perfect crystal has 4 neighbours at a mean 2.35 Å.", "nearest_atoms_Å": ["Ag 0.00 0.00 0.00", "Si 1.46 1.25 1.46", "Si 1.46 -1.25 -1.46", "Si -1.46 1.25 -1.46", "Si -1.46 -1.25 1.46"]}, "Bader_charges_and_volumes_in_HSE06": "Ag -0.54 e and 24.0 Å³", "elastic_dipole_eV": {"HSE06": [6.6, -6.7, 6.6, 0.0, 0.0, 0.0], "DD-r²SCAN": [6.5, -6.8, 6.5, 0.0, 0.0, 0.0], "r²SCAN": [6.3, -6.6, 6.3, 0.0, 0.0, 0.0]}, "relaxation_volume_Å3": {"HSE06": 3.5, "DD-r²SCAN": 3.3, "r²SCAN": 3.4}, "relaxation_volume_with_the_Fermi_level_at_the_conduction_band_Å3": {"HSE06": 6.4, "DD-r²SCAN": 6.1, "r²SCAN": 6.2}, "slopes_of_the_formation_energy": {"meV_per_%_of_biaxial_strain": {"(0 0 1), (1 0 0)": {"HSE06": 50, "DD-r²SCAN": 51, "r²SCAN": 49}, "(0 1 0)": {"HSE06": -181, "DD-r²SCAN": -180, "r²SCAN": -175}}, "meV_per_%_of_strain_under_uniaxial_stress": {"[1 1 0], [1 -1 0], [0 1 1], [0 1 -1]": {"HSE06": 23, "DD-r²SCAN": 24, "r²SCAN": 23}, "[1 0 -1], [1 0 1]": {"HSE06": -85, "DD-r²SCAN": -84, "r²SCAN": -82}}}}, {"charge": -2, "net_spin_μB": 1, "structure_in_HSE06": {"point_group_within_0.04_Å": "-42m", "in_words": "One Ag has 4 Si at 2.40 Å, and lies on a site of Si, which in the perfect crystal has 4 neighbours at a mean 2.35 Å. The largest moments, in μB, are 0.18 on Ag and 0.10 on Si.", "nearest_atoms_Å": ["Ag 0.00 0.00 0.00", "Si -1.42 1.31 -1.43", "Si 1.42 -1.31 -1.43", "Si -1.43 -1.31 1.42", "Si 1.43 1.32 1.42"]}, "elastic_dipole_eV": {"HSE06": [5.0, -1.8, 5.0, 0.0, 0.0, 0.0], "DD-r²SCAN": [4.8, -2.0, 4.8, 0.0, 0.0, 0.0], "r²SCAN": [4.6, -2.0, 4.6, 0.0, 0.0, 0.0]}, "relaxation_volume_Å3": {"HSE06": 4.4, "DD-r²SCAN": 4.1, "r²SCAN": 4.0}, "relaxation_volume_with_the_Fermi_level_at_the_conduction_band_Å3": {"HSE06": 10.1, "DD-r²SCAN": 9.5, "r²SCAN": 9.6}, "slopes_of_the_formation_energy": {"meV_per_%_of_biaxial_strain": {"(0 0 1), (1 0 0)": {"HSE06": 5, "DD-r²SCAN": 7, "r²SCAN": 7}, "(0 1 0)": {"HSE06": -112, "DD-r²SCAN": -110, "r²SCAN": -106}}, "meV_per_%_of_strain_under_uniaxial_stress": {"[1 1 0], [1 -1 0], [0 1 1], [0 1 -1]": {"HSE06": 2, "DD-r²SCAN": 3, "r²SCAN": 3}, "[1 0 -1], [1 0 1]": {"HSE06": -52, "DD-r²SCAN": -51, "r²SCAN": -50}}}}], "levels": [{"transition": "(+1/0)", "above_the_valence_band_eV": {"HSE06": 0.3, "DD-r²SCAN": 0.27, "r²SCAN": 0.14}, "growth_of_its_distance_from_the_valence_band_meV_per_GPa": {"HSE06": 0, "DD-r²SCAN": 0, "r²SCAN": -1}, "growth_of_its_distance_from_the_conduction_band_meV_per_GPa": {"HSE06": -17, "DD-r²SCAN": -17, "r²SCAN": -17}}, {"transition": "(0/-1)", "above_the_valence_band_eV": {"HSE06": 0.67, "DD-r²SCAN": 0.68, "r²SCAN": 0.49}, "growth_of_its_distance_from_the_valence_band_meV_per_GPa": {"HSE06": -13, "DD-r²SCAN": -11, "r²SCAN": -10}, "growth_of_its_distance_from_the_conduction_band_meV_per_GPa": {"HSE06": -4, "DD-r²SCAN": -6, "r²SCAN": -8}}, {"transition": "(-1/-2)", "notes": ["In HSE06 and r²SCAN it lies outside the gap."], "above_the_valence_band_eV": {"HSE06": 1.14, "DD-r²SCAN": 1.1, "r²SCAN": 0.93}, "growth_of_its_distance_from_the_valence_band_meV_per_GPa": {"HSE06": 6, "DD-r²SCAN": 5, "r²SCAN": 4}, "growth_of_its_distance_from_the_conduction_band_meV_per_GPa": {"HSE06": -24, "DD-r²SCAN": -22, "r²SCAN": -21}}], "agreement_of_the_methods": "Each of the defect's volumes and slopes has 3 methods. Of the 23 that aren't close to zero, they agree on every sign, and their range is a median 9% of the largest size. They agree on the order of the charges' volumes.", "series_in_HSE06": {"hydrostatic_pressure": {"volume_change_%": [-1.5, 0.0, 1.5], "pressure_GPa": [1.52, 0.0, -1.42], "band_gap_eV": [1.109, 1.136, 1.162], "charge_+1": {"change_in_formation_energy_meV": [52, 0, -54], "the_same_at_the_conduction_band_meV": [25, 0, -28], "mean_distance_from_Ag_to_its_4_nearest_Si_Å": [2.482, 2.498, 2.515]}, "charge_0": {"change_in_formation_energy_meV": [51, 0, -52], "mean_distance_from_Ag_to_its_4_nearest_Si_Å": [2.459, 2.474, 2.489]}, "charge_-1": {"change_in_formation_energy_meV": [30, 0, -33], "mean_distance_from_Ag_to_its_4_nearest_Si_Å": [2.406, 2.418, 2.432]}, "charge_-2": {"change_in_formation_energy_meV": [39, 0, -42], "mean_distance_from_Ag_to_its_4_nearest_Si_Å": [2.393, 2.405, 2.417]}, "(+1/0)_above_the_valence_band_eV": [0.297, 0.298, 0.299], "(0/-1)_above_the_valence_band_eV": [0.649, 0.67, 0.689], "(-1/-2)_above_the_valence_band_eV": [1.146, 1.137, 1.129], "notes": ["At -1.5% and 0, (-1/-2) lies in the conduction band, so the charge -2 isn't stable in the gap there, though the supercell holds it."]}, "biaxial_strain_on_(0 0 1)_unless_another_is_named": {"strain_%": [-2.0, -1.0, 0.0, 1.0, 2.0], "stress_GPa": [-3.92, -1.9, 0.0, 1.8, 3.49], "volume_change_per_unit_strain": 1.26, "band_gap_eV": [0.89, 1.015, 1.136, 0.965, 0.799], "rise_of_the_valence_top_beyond_its_mean_slope_meV": [97, 46, 0, 86, 169], "what_spin–orbit_coupling_would_add_to_that_rise_meV": [0, 0, 0, -14, -16], "charge_+1": {"change_in_formation_energy_meV": [64, 44, 0, -19, -70], "the_same_at_the_conduction_band_meV": [-182, -77, 0, -190, -407], "mean_distance_from_Ag_to_its_4_nearest_Si_Å": [2.468, 2.482, 2.498, 2.506, 2.518]}, "charge_0": {"change_in_formation_energy_meV": [-206, -75, 0, -117, -269], "mean_distance_from_Ag_to_its_4_nearest_Si_Å": [2.425, 2.438, 2.474, 2.466, 2.477]}, "charge_-1": {"plane": ["(0 0 1)", "(0 0 1)", null, "(0 1 0)", "(0 1 0)"], "change_in_formation_energy_meV": [-230, -104, 0, -266, -527], "mean_distance_from_Ag_to_its_4_nearest_Si_Å": [2.397, 2.407, 2.418, 2.427, 2.437]}, "charge_-2": {"plane": ["(0 0 1)", "(0 0 1)", null, "(0 1 0)", "(0 1 0)"], "change_in_formation_energy_meV": [-231, -104, 0, -286, -571], "mean_distance_from_Ag_to_its_4_nearest_Si_Å": [2.386, 2.395, 2.405, 2.414, 2.425]}, "(+1/0)_above_the_valence_band_eV": [0.029, 0.18, 0.298, 0.2, 0.099], "(0/-1)_above_the_valence_band_eV": [0.645, 0.64, 0.67, 0.521, 0.412], "(-1/-2)_above_the_valence_band_eV": [1.137, 1.138, 1.137, 1.117, 1.093], "notes": ["At -2%, -1%, 0, +1% and +2%, (-1/-2) lies in the conduction band, so the charge -2 isn't stable in the gap there, though the supercell holds it."]}, "uniaxial_stress_along_[1 1 0]_unless_another_is_named": {"strain_%": [-1.0, 0.0, 1.0], "stress_GPa": [-1.76, 0.0, 1.7], "volume_change_per_unit_strain": 0.59, "band_gap_eV": [1.027, 1.136, 1.048], "rise_of_the_valence_top_beyond_its_mean_slope_meV": [74, 0, 40], "what_spin–orbit_coupling_would_add_to_that_rise_meV": [-13, 0, -5], "charge_+1": {"direction": ["[1 -1 0]", null, "[1 1 0]"], "change_in_formation_energy_meV": [26, 0, -14], "the_same_at_the_conduction_band_meV": [-83, 0, -102], "mean_distance_from_Ag_to_its_4_nearest_Si_Å": [2.489, 2.498, 2.504]}, "charge_0": {"direction": ["[1 -1 0]", null, "[1 1 0]"], "change_in_formation_energy_meV": [16, 0, -82], "mean_distance_from_Ag_to_its_4_nearest_Si_Å": [2.468, 2.474, 2.46]}, "charge_-1": {"direction": ["[1 1 0]", null, "[1 0 -1]"], "change_in_formation_energy_meV": [-119, 0, -124], "mean_distance_from_Ag_to_its_4_nearest_Si_Å": [2.413, 2.418, 2.423]}, "charge_-2": {"direction": ["[1 1 0]", null, "[1 0 -1]"], "change_in_formation_energy_meV": [-199, 0, -133], "mean_distance_from_Ag_to_its_4_nearest_Si_Å": [2.402, 2.405, 2.409]}, "(+1/0)_above_the_valence_band_eV": [0.289, 0.298, 0.231], "(0/-1)_above_the_valence_band_eV": [0.535, 0.67, 0.627], "(-1/-2)_above_the_valence_band_eV": [1.057, 1.137, 1.128], "notes": ["At -1%, 0 and +1%, (-1/-2) lies in the conduction band, so the charge -2 isn't stable in the gap there, though the supercell holds it."]}}, "run_times": ["r²SCAN relaxation and search for lower states of the perfect supercell, in the DFT code (256 atoms): 158 s on 16 vCPUs (AMD EPYC).", "r²SCAN relaxation, in the DFT code, 7 runs (256 atoms): 177 to 1,238 s each on 8 vCPUs (AMD EPYC, Intel Xeon).", "HSE06 relaxation and search for lower states of the perfect supercell, in the DFT code (256 atoms): 30 s on one H200.", "HSE06 relaxation, in the DFT code, 4 runs (256 atoms): 13 to 54 s each on one H200.", "HSE06 relaxation and search for lower states, in the DFT code, 7 runs (256 atoms): 60 to 165 s each on one H200.", "HSE06 relaxations and searches for lower states under strain of the perfect supercell, in the DFT code, 3 runs (256 atoms): 59 to 105 s each on one H100.", "HSE06 relaxations and searches for lower states under strain of the perfect supercell, in the DFT code, 3 runs (256 atoms): 56 to 65 s each on one H200.", "HSE06 relaxations and searches for lower states under strain, in the DFT code, 4 runs (256 atoms): 276 to 369 s each on one H200.", "DD-r²SCAN relaxation and search for lower states of the perfect supercell, in the DFT code (256 atoms): 47 s on one H200.", "DD-r²SCAN relaxation and search for lower states, in the DFT code, 4 runs (256 atoms): 65 to 121 s each on one H200.", "r²SCAN relaxation and search for lower states, in the DFT code, 4 runs (256 atoms): 229 to 1,164 s each on 16 vCPUs (AMD EPYC, Intel Xeon)."]}